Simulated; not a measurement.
{"material": "Cmcm CaSO₄(100) on R-3m CdCN₂(11-20)", "family": "junctions of semiconductors and insulators", "design": {"substrate": "CdCN2", "film": "CaSO4", "fit": 1}, "method": "One abrupt interface between two stoichiometric slabs in vacuum, at 0 K, with the film strained to the substrate. Each crystal was relaxed beforehand in r²SCAN+rVV10 in VASP. The learned potential PET-MAD ranked its faces and endings, and with D3 chose the arrangement, and but for a ferromagnet set the film's thinning and inner displacements and each slab's far face, which DFT holds as they are. r²SCAN+rVV10 in our DFT code (PAW, 480 eV, dipole correction) relaxed up to 6 Å on each side of the interface, and the same atoms of each slab alone, for up to three pairs of endings. The values are those of the pair with the highest work of separation less what its two cuts cost in the potential. Band edges are those of the unstrained bulk crystals in HSE06, plus any spin–orbit shift from r²SCAN in VASP, lined up by the atoms' potentials in each slab's middle, and followed to the interface along any field there.", "check_against_measurements": {"summary": "The valence offsets were compared with published measurements on 103 pairs, whatever face was measured, and the conduction offsets on 40, many of them derived from measured gaps. They were 0.91 and 0.93 eV off (root mean square). Half of the valence offsets were within 0.38 eV, but 19 missed by over 1 eV, and the worst by 3.9 eV. Sorted afterwards, those with a face that is said to be made neutral by a partly filled plane, or with a warning of a field, did no better than predicting no change, and those with a gap of over 6 eV were about 1.2 eV off. The work and the dipole are unchecked. About a fifth of the library was added after this comparison: most of its magnets, ordered alloys and semimetals, every crystal of over 24 atoms, and those with Pr, Nd or a noble gas.", "properties": {"valence offset": {"bar": "missed, with a mean error in a change of 0.92 eV, against a bar of 0.35 and 1.76 for predicting no change", "least_change_taken_as_resolved": "0.95 eV"}, "conduction offset": {"bar": "missed, with a mean error in a change of 0.70 eV, against a bar of 0.35 and 1.42 for predicting no change", "least_change_taken_as_resolved": "0.95 eV"}}}, "known_limit": "Our DFT code often warns that a k-mesh, which is shifted off Γ, lacks the crystal's symmetry. For 107 bulk crystals with that warning, the HSE06 gaps were within 0.1 eV of VASP's. Its effect on the slabs is untested.", "warnings": ["Nothing tests whether the two crystals would react, or whether this interface could be grown. Other faces, endings or oxygen contents can give very different values."], "caution": "Some of these results are doubtful; see the notes after them.", "substrate": {"formula": "CdCN2", "space_group": "R-3m", "lattice_lengths_A": [3.533, 3.533, 14.586], "face": "(11-20)", "cells_in_the_ending": 1, "outer_planes_before_relaxing": "CdCN₂, CdCN₂ at 1.8 Å", "hse06_gap_eV": 3.6, "spin_orbit_coupling_included": true, "bare_ionisation_energy_eV": 5.53, "bare_electron_affinity_eV": 1.93}, "film": {"formula": "CaSO4", "space_group": "Cmcm", "lattice_lengths_A": [6.945, 6.18, 6.971], "face": "(100)", "cells_in_the_ending": 1, "outer_planes_before_relaxing": "O₂, Ca₂S₂O₄ at 1.2 Å, O₂ at 2.4 Å", "hse06_gap_eV": 8.22, "spin_orbit_coupling_included": false, "bare_ionisation_energy_eV": 8.82, "bare_electron_affinity_eV": 0.6}, "fit": "2 cells of CaSO₄(100) on 3 of CdCN₂(11-20), with [010] along [1-100], in 89.3 Å² and 276 atoms; the film is strained by +4.6% and −1.0% in the plane and +0.0% along its normal", "values": {"valence_offset_eV": -2.58, "conduction_offset_eV": 2.04, "work_of_separation_J_per_m2": 0.45, "shortest_distance_across_A": 2.29, "interface_dipole_eV": 0.71, "alignment": "straddling (type I), with the lower conduction edge in CdCN₂ and the higher valence edge in CdCN₂"}, "standard_errors": {}, "definitions": {"valence_offset_eV": "The film's valence edge less the substrate's.", "conduction_offset_eV": "The film's conduction edge less the substrate's.", "work_of_separation_J_per_m2": "The energy to part the interface into two relaxed slabs, with the film still strained.", "shortest_distance_across_A": "The shortest distance between an atom of the substrate and one of the film.", "interface_dipole_eV": "How far joining raises the film's levels against the substrate's, from where a common vacuum level puts them."}, "search": ["the learned potential PET-MAD, with D3's dispersion, relaxed 32 placings, and has a work of separation of 0.47 J/m² for this one", "CdCN₂ ends, before relaxing and in one cell of its face, in CdCN₂, CdCN₂ at 1.8 Å", "CaSO₄ ends, before relaxing and in one cell of its face, in O₂, Ca₂S₂O₄ at 1.2 Å, O₂ at 2.4 Å"], "other_endings": [], "bonding": "shortest distance across 2.29 Å (O–Cd, the film's atom first); contacts within 1.17 times their covalent radii and 0.7 Å of both atoms' shortest: O–Cd 2.2 per nm² at 2.29–2.36 Å, Ca–N 2.2 per nm² at 2.38–2.82 Å", "structure": {"cell_A": [[-2.367, 5.643, 0.0], [-13.451, -5.643, 0.0], [0.0, 0.0, 53.76]], "symbols": "Cd C N N Cd C N N Cd C N N Cd C N N Cd C N N Cd C N N Cd C N N Cd C N N Cd C N N Cd C N N Cd C N N Cd C N N Cd C N N Cd C N N Cd C N N Cd C N N Cd C N N Cd C N N Cd C N N Cd C N N Cd C N N Cd C N N Cd C N N Cd C N N Cd C N N Cd C N N Cd C N N Cd C N N Cd C N N Cd C N N Cd C N N Cd C N N Cd C N N O O Ca Ca S S O O O O O O O O Ca Ca S S O O O O O O O O Ca Ca S S O O O O O O O O Ca Ca S S O O O O O O O O Ca Ca S S O O O O O O O O Ca Ca S S O O O O O O O O Ca Ca S S O O O O O O O O Ca Ca S S O O O O O O O O Ca Ca S S O O O O O O O O Ca Ca S S O O O O O O O O Ca Ca S S O O O O O O O O Ca Ca S S O O O O O O", "substrate_atoms": 132, "positions_from_the_learned_potential_A": [[-5.27, -0.0, 7.46], [-9.09, 2.82, 7.25], [-5.71, -2.13, 7.26], [-10.1, 2.12, 7.26], [-6.45, 2.82, 8.88], [-7.9, 0.0, 9.07], [-6.82, 0.57, 9.08], [-8.98, -0.57, 9.08], [-5.27, 0.0, 10.81], [-6.73, -2.82, 10.76], [-5.6, -2.33, 10.75], [-10.22, 2.33, 10.75], [-6.46, 2.82, 12.52], [-7.91, 0.0, 12.52], [-6.77, 0.48, 12.52], [-9.04, -0.48, 12.52], [-5.27, 0.0, 14.29], [-6.73, -2.82, 14.29], [-5.59, -2.35, 14.29], [-7.86, -3.3, 14.29], [-6.46, 2.82, 16.06], [-7.91, 0.0, 16.06], [-6.77, 0.48, 16.06], [-9.04, -0.48, 16.06], [-5.27, 0.0, 17.82], [-6.73, -2.82, 17.82], [-5.59, -2.35, 17.82], [-10.23, 2.35, 17.82], [-6.46, 2.82, 19.59], [-7.91, 0.0, 19.59], [-6.77, 0.48, 19.59], [-9.04, -0.48, 19.59], [-5.29, 0.05, 21.32], [-9.09, 2.8, 21.4], [-5.62, -2.31, 21.37], [-10.2, 2.27, 21.43], [-6.55, 2.94, 23.23], [-7.88, 0.02, 23.07], [-6.82, 0.63, 23.06], [-8.94, -0.59, 23.06], [-10.39, -0.15, 24.81], [-9.0, 2.83, 25.07], [-5.67, -2.05, 25.02], [-9.98, 2.07, 25.12], [-15.81, -0.0, 7.46], [-3.82, 2.82, 7.25], [-2.8, 3.51, 7.26], [-4.83, 2.12, 7.26], [-14.63, -2.82, 8.88], [-2.63, 0.0, 9.07], [-1.55, 0.57, 9.08], [-3.71, -0.57, 9.08], [-15.82, 0.0, 10.81], [-3.82, 2.82, 10.76], [-2.69, 3.31, 10.75], [-4.95, 2.33, 10.75], [-1.18, 2.82, 12.52], [-2.64, 0.0, 12.52], [-1.5, 0.48, 12.52], [-3.77, -0.48, 12.52], [-0.0, 0.0, 14.29], [-3.82, 2.82, 14.29], [-2.69, 3.3, 14.29], [-4.95, 2.35, 14.29], [-1.18, 2.82, 16.06], [-2.64, 0.0, 16.06], [-1.5, 0.48, 16.06], [-3.77, -0.48, 16.06], [-0.0, 0.0, 17.82], [-3.82, 2.82, 17.82], [-2.69, 3.3, 17.82], [-4.95, 2.35, 17.82], [-1.18, 2.82, 19.59], [-2.64, 0.0, 19.59], [-1.5, 0.48, 19.59], [-3.77, -0.48, 19.59], [-13.43, -5.63, 21.34], [-3.81, 2.86, 21.34], [-2.68, 3.36, 21.4], [-4.93, 2.38, 21.27], [-14.54, -2.78, 23.01], [-2.7, 0.1, 23.01], [-1.6, 0.61, 22.94], [-3.81, -0.42, 23.07], [-5.27, 0.23, 24.72], [-4.17, 3.33, 25.04], [-3.61, 4.25, 25.62], [-4.75, 2.41, 24.48], [-10.54, -0.0, 7.46], [-11.99, -2.82, 7.25], [-10.98, -2.13, 7.26], [-13.01, -3.52, 7.26], [-9.36, -2.82, 8.88], [-13.17, 0.0, 9.07], [-12.09, 0.57, 9.08], [-14.26, -0.57, 9.08], [-10.54, 0.0, 10.81], [-12.0, -2.82, 10.76], [-10.87, -2.33, 10.75], [-13.12, -3.31, 10.75], [-9.36, -2.82, 12.52], [-13.18, 0.0, 12.52], [-12.05, 0.48, 12.52], [-14.32, -0.48, 12.52], [-10.55, 0.0, 14.29], [-12.0, -2.82, 14.29], [-10.86, -2.35, 14.29], [-13.13, -3.3, 14.29], [-9.36, -2.82, 16.06], [-13.18, 0.0, 16.06], [-12.05, 0.48, 16.06], [-14.32, -0.48, 16.06], [-10.55, 0.0, 17.82], [-12.0, -2.82, 17.82], [-10.86, -2.35, 17.82], [-13.13, -3.3, 17.82], [-9.36, -2.82, 19.59], [-13.18, 0.0, 19.59], [-12.05, 0.48, 19.59], [-14.32, -0.48, 19.59], [-10.54, -0.06, 21.37], [-11.94, -2.84, 21.27], [-10.82, -2.36, 21.32], [-13.07, -3.32, 21.24], [-9.15, -2.93, 23.3], [-13.18, -0.06, 23.21], [-12.05, 0.41, 23.21], [-14.33, -0.52, 23.2], [-0.15, 0.16, 24.75], [-11.92, -2.89, 24.59], [-10.83, -2.34, 24.64], [-13.02, -3.43, 24.56], [-3.65, 5.09, 46.51], [-6.97, 3.59, 46.51], [-6.18, 1.71, 45.28], [-2.06, 1.32, 45.27], [-4.99, -1.14, 45.44], [-3.26, 4.17, 45.44], [-4.0, 2.88, 45.5], [-4.25, 0.16, 45.5], [-6.43, -0.76, 45.5], [-1.82, 3.79, 45.5], [-4.7, -1.84, 44.15], [-3.55, 4.87, 44.15], [-2.41, 2.16, 43.07], [-5.84, 0.88, 43.07], [-4.98, -1.16, 41.89], [-3.27, 4.19, 41.89], [-6.17, 1.69, 41.87], [-2.08, 1.35, 41.87], [-2.84, 0.08, 41.88], [-5.41, 2.95, 41.88], [-7.61, 2.03, 41.87], [-0.64, 1.01, 41.87], [-5.82, 0.87, 40.69], [-2.43, 2.17, 40.69], [-3.62, 4.99, 39.59], [-7.0, 3.69, 39.59], [-6.15, 1.66, 38.4], [-2.09, 1.37, 38.4], [-4.99, -1.14, 38.4], [-3.27, 4.17, 38.4], [-4.03, 2.91, 38.4], [-4.22, 0.13, 38.4], [-6.43, -0.78, 38.4], [-1.83, 3.81, 38.4], [-7.0, 3.69, 37.22], [-3.61, 4.99, 37.22], [-2.43, 2.17, 36.11], [-5.82, 0.87, 36.12], [-4.97, -1.16, 34.93], [-3.28, 4.19, 34.93], [-6.17, 1.68, 34.93], [-2.08, 1.35, 34.93], [-2.85, 0.09, 34.93], [-5.4, 2.95, 34.93], [-7.61, 2.04, 34.93], [-0.64, 0.99, 34.93], [-5.82, 0.87, 33.75], [-2.43, 2.17, 33.75], [-3.62, 4.99, 32.64], [-7.0, 3.69, 32.64], [-6.16, 1.65, 31.49], [-2.09, 1.36, 31.46], [-5.0, -1.16, 31.45], [-3.27, 4.17, 31.46], [-4.04, 2.9, 31.45], [-4.24, 0.11, 31.42], [-6.44, -0.82, 31.46], [-1.83, 3.81, 31.46], [-7.04, 3.65, 30.26], [-3.6, 4.97, 30.26], [-2.37, 1.99, 29.17], [-5.91, 0.86, 29.2], [-5.02, -1.27, 28.05], [-3.27, 4.02, 27.98], [-6.25, 1.56, 27.94], [-2.13, 1.2, 27.93], [-2.89, -0.08, 27.99], [-5.49, 2.82, 27.81], [-7.68, 1.93, 27.9], [-0.68, 0.84, 27.84], [-5.92, 0.59, 26.86], [-2.53, 2.01, 26.8], [-10.37, 2.27, 46.51], [-13.7, 0.77, 46.51], [-12.91, -1.11, 45.28], [-8.79, -1.5, 45.27], [-11.72, -3.96, 45.44], [-9.99, 1.35, 45.44], [-10.73, 0.05, 45.5], [-10.98, -2.66, 45.5], [-13.16, -3.58, 45.5], [-8.54, 0.97, 45.5], [-11.42, -4.66, 44.15], [-10.28, 2.05, 44.15], [-9.14, -0.66, 43.07], [-12.56, -1.95, 43.07], [-11.71, -3.98, 41.89], [-9.99, 1.37, 41.89], [-12.9, -1.14, 41.87], [-8.8, -1.47, 41.87], [-9.57, -2.74, 41.88], [-12.13, 0.13, 41.88], [-14.34, -0.8, 41.87], [-7.36, -1.81, 41.87], [-12.54, -1.95, 40.69], [-9.15, -0.65, 40.69], [-10.34, 2.17, 39.59], [-13.73, 0.87, 39.59], [-12.88, -1.16, 38.4], [-8.82, -1.45, 38.4], [-11.71, -3.96, 38.4], [-9.99, 1.35, 38.4], [-10.76, 0.09, 38.4], [-10.95, -2.7, 38.4], [-13.15, -3.6, 38.4], [-8.55, 0.99, 38.4], [-13.72, 0.87, 37.22], [-10.34, 2.17, 37.22], [-9.16, -0.65, 36.11], [-12.55, -1.95, 36.12], [-11.7, -3.98, 34.93], [-10.0, 1.37, 34.93], [-12.9, -1.14, 34.93], [-8.81, -1.47, 34.93], [-9.57, -2.74, 34.93], [-12.13, 0.13, 34.93], [-14.34, -0.78, 34.93], [-7.37, -1.83, 34.93], [-12.54, -1.95, 33.75], [-9.15, -0.65, 33.75], [-10.34, 2.17, 32.64], [-13.73, 0.87, 32.64], [-12.91, -1.14, 31.51], [-8.83, -1.43, 31.47], [-11.72, -3.94, 31.47], [-10.0, 1.36, 31.45], [-10.77, 0.09, 31.44], [-10.95, -2.68, 31.47], [-13.16, -3.61, 31.47], [-8.56, 1.02, 31.44], [-11.38, -4.75, 30.27], [-10.35, 2.18, 30.26], [-9.19, -0.67, 29.16], [-12.64, -1.73, 29.25], [-11.8, -3.89, 28.12], [-10.06, 1.44, 27.99], [-12.92, -1.05, 27.95], [-8.88, -1.41, 27.92], [-9.64, -2.68, 27.86], [-12.18, 0.24, 27.84], [-14.36, -0.69, 27.84], [-7.44, -1.78, 27.89], [-12.51, -1.99, 26.91], [-9.22, -0.5, 26.8]], "relaxed_positions_A": [[-5.27, -0.0, 7.46], [-9.09, 2.82, 7.25], [-5.71, -2.13, 7.26], [-10.1, 2.12, 7.26], [-6.45, 2.82, 8.88], [-7.9, 0.0, 9.07], [-6.82, 0.57, 9.08], [-8.98, -0.57, 9.08], [-5.27, 0.0, 10.81], [-6.73, -2.82, 10.76], [-5.6, -2.33, 10.75], [-10.22, 2.33, 10.75], [-6.46, 2.82, 12.52], [-7.91, 0.0, 12.52], [-6.77, 0.48, 12.52], [-9.04, -0.48, 12.52], [-5.27, 0.0, 14.29], [-6.73, -2.82, 14.29], [-5.59, -2.35, 14.29], [-7.86, -3.3, 14.29], [-6.46, 2.82, 16.06], [-7.91, 0.0, 16.06], [-6.77, 0.48, 16.06], [-9.04, -0.48, 16.06], [-5.27, 0.0, 17.82], [-6.73, -2.82, 17.82], [-5.59, -2.35, 17.82], [-10.23, 2.35, 17.82], [-6.46, 2.82, 19.59], [-7.91, 0.0, 19.59], [-6.77, 0.48, 19.59], [-9.04, -0.48, 19.59], [-5.28, 0.06, 21.32], [-9.09, 2.8, 21.42], [-5.61, -2.31, 21.39], [-10.2, 2.28, 21.44], [-6.54, 2.94, 23.22], [-7.87, 0.02, 23.06], [-6.8, 0.62, 23.06], [-8.94, -0.57, 23.05], [-10.39, -0.14, 24.79], [-9.0, 2.83, 25.12], [-5.67, -2.04, 25.06], [-9.96, 2.06, 25.19], [-15.81, -0.0, 7.46], [-3.82, 2.82, 7.25], [-2.8, 3.51, 7.26], [-4.83, 2.12, 7.26], [-14.63, -2.82, 8.88], [-2.63, 0.0, 9.07], [-1.55, 0.57, 9.08], [-3.71, -0.57, 9.08], [-15.82, 0.0, 10.81], [-3.82, 2.82, 10.76], [-2.69, 3.31, 10.75], [-4.95, 2.33, 10.75], [-1.18, 2.82, 12.52], [-2.64, 0.0, 12.52], [-1.5, 0.48, 12.52], [-3.77, -0.48, 12.52], [0.0, 0.0, 14.29], [-3.82, 2.82, 14.29], [-2.69, 3.3, 14.29], [-4.95, 2.35, 14.29], [-1.18, 2.82, 16.06], [-2.64, 0.0, 16.06], [-1.5, 0.48, 16.06], [-3.77, -0.48, 16.06], [0.0, 0.0, 17.82], [-3.82, 2.82, 17.82], [-2.69, 3.3, 17.82], [-4.95, 2.35, 17.82], [-1.18, 2.82, 19.59], [-2.64, 0.0, 19.59], [-1.5, 0.48, 19.59], [-3.77, -0.48, 19.59], [-13.43, -5.65, 21.33], [-3.8, 2.86, 21.35], [-2.66, 3.33, 21.41], [-4.93, 2.4, 21.29], [-14.51, -2.81, 23.01], [-2.68, 0.09, 23.02], [-1.56, 0.58, 22.96], [-3.79, -0.42, 23.07], [-5.26, 0.22, 24.71], [-4.2, 3.33, 25.05], [-3.67, 4.28, 25.63], [-4.76, 2.4, 24.5], [-10.54, -0.0, 7.46], [-11.99, -2.82, 7.25], [-10.98, -2.13, 7.26], [-13.01, -3.52, 7.26], [-9.36, -2.82, 8.88], [-13.17, 0.0, 9.07], [-12.09, 0.57, 9.08], [-14.26, -0.57, 9.08], [-10.54, 0.0, 10.81], [-12.0, -2.82, 10.76], [-10.87, -2.33, 10.75], [-13.12, -3.31, 10.75], [-9.36, -2.82, 12.52], [-13.18, 0.0, 12.52], [-12.05, 0.48, 12.52], [-14.32, -0.48, 12.52], [-10.55, 0.0, 14.29], [-12.0, -2.82, 14.29], [-10.86, -2.35, 14.29], [-13.13, -3.3, 14.29], [-9.36, -2.82, 16.06], [-13.18, 0.0, 16.06], [-12.05, 0.48, 16.06], [-14.32, -0.48, 16.06], [-10.55, 0.0, 17.82], [-12.0, -2.82, 17.82], [-10.86, -2.35, 17.82], [-13.13, -3.3, 17.82], [-9.36, -2.82, 19.59], [-13.18, 0.0, 19.59], [-12.05, 0.48, 19.59], [-14.32, -0.48, 19.59], [-10.54, -0.05, 21.36], [-11.93, -2.85, 21.28], [-10.81, -2.37, 21.33], [-13.06, -3.33, 21.24], [-9.19, -2.92, 23.25], [-13.17, -0.07, 23.21], [-12.04, 0.4, 23.2], [-14.31, -0.55, 23.21], [-0.12, 0.14, 24.78], [-11.88, -2.91, 24.61], [-10.81, -2.33, 24.67], [-12.97, -3.47, 24.57], [-3.68, 5.1, 46.5], [-7.0, 3.59, 46.5], [-6.21, 1.72, 45.27], [-2.09, 1.33, 45.27], [-5.02, -1.13, 45.43], [-3.29, 4.18, 45.43], [-4.03, 2.88, 45.49], [-4.28, 0.16, 45.49], [-6.46, -0.75, 45.49], [-1.85, 3.8, 45.5], [-4.72, -1.83, 44.14], [-3.58, 4.88, 44.14], [-2.44, 2.17, 43.06], [-5.86, 0.88, 43.06], [-5.01, -1.15, 41.88], [-3.29, 4.2, 41.88], [-6.2, 1.69, 41.87], [-2.11, 1.36, 41.87], [-2.87, 0.09, 41.88], [-5.44, 2.96, 41.88], [-7.64, 2.03, 41.86], [-0.66, 1.01, 41.87], [-5.84, 0.88, 40.69], [-2.46, 2.17, 40.68], [-3.65, 5.0, 39.58], [-7.03, 3.7, 39.58], [-6.18, 1.67, 38.4], [-2.12, 1.38, 38.4], [-5.01, -1.13, 38.4], [-3.29, 4.18, 38.4], [-4.06, 2.92, 38.4], [-4.25, 0.13, 38.4], [-6.45, -0.77, 38.4], [-1.85, 3.82, 38.4], [-7.03, 3.7, 37.21], [-3.64, 5.0, 37.21], [-2.46, 2.18, 36.11], [-5.85, 0.87, 36.11], [-5.0, -1.15, 34.92], [-3.3, 4.2, 34.92], [-6.2, 1.69, 34.92], [-2.11, 1.36, 34.93], [-2.87, 0.09, 34.93], [-5.43, 2.95, 34.92], [-7.64, 2.05, 34.92], [-0.67, 1.0, 34.92], [-5.84, 0.88, 33.74], [-2.46, 2.17, 33.74], [-3.65, 5.0, 32.64], [-7.03, 3.7, 32.64], [-6.2, 1.67, 31.46], [-2.12, 1.36, 31.44], [-5.03, -1.14, 31.45], [-3.29, 4.17, 31.45], [-4.06, 2.9, 31.46], [-4.27, 0.13, 31.43], [-6.47, -0.8, 31.46], [-1.86, 3.82, 31.47], [-7.07, 3.67, 30.26], [-3.62, 4.97, 30.26], [-2.4, 2.02, 29.18], [-5.94, 0.87, 29.2], [-5.06, -1.27, 28.0], [-3.31, 4.04, 27.97], [-6.28, 1.58, 27.94], [-2.15, 1.22, 27.94], [-2.92, -0.06, 27.99], [-5.52, 2.84, 27.81], [-7.71, 1.95, 27.9], [-0.71, 0.86, 27.86], [-5.95, 0.61, 26.86], [-2.54, 2.04, 26.8], [-10.4, 2.28, 46.5], [-13.73, 0.77, 46.5], [-12.94, -1.1, 45.27], [-8.82, -1.49, 45.27], [-11.74, -3.95, 45.43], [-10.01, 1.36, 45.43], [-10.75, 0.06, 45.49], [-11.0, -2.66, 45.49], [-13.18, -3.57, 45.49], [-8.57, 0.98, 45.5], [-11.45, -4.65, 44.14], [-10.3, 2.06, 44.14], [-9.17, -0.65, 43.06], [-12.59, -1.94, 43.06], [-11.73, -3.97, 41.88], [-10.02, 1.38, 41.88], [-12.92, -1.13, 41.87], [-8.83, -1.47, 41.87], [-9.59, -2.73, 41.88], [-12.16, 0.14, 41.88], [-14.36, -0.79, 41.86], [-7.39, -1.81, 41.87], [-12.57, -1.95, 40.69], [-9.18, -0.65, 40.68], [-10.37, 2.18, 39.58], [-13.76, 0.87, 39.58], [-12.91, -1.15, 38.4], [-8.85, -1.44, 38.4], [-11.74, -3.95, 38.4], [-10.02, 1.36, 38.4], [-10.78, 0.09, 38.4], [-10.97, -2.69, 38.4], [-13.18, -3.59, 38.4], [-8.58, 1.0, 38.4], [-13.75, 0.88, 37.21], [-10.36, 2.17, 37.21], [-9.19, -0.65, 36.11], [-12.57, -1.95, 36.11], [-11.72, -3.97, 34.92], [-10.03, 1.38, 34.92], [-12.92, -1.13, 34.92], [-8.84, -1.46, 34.93], [-9.6, -2.73, 34.93], [-12.16, 0.13, 34.92], [-14.36, -0.77, 34.92], [-7.39, -1.82, 34.92], [-12.57, -1.95, 33.74], [-9.18, -0.65, 33.74], [-10.37, 2.18, 32.64], [-13.76, 0.87, 32.64], [-12.94, -1.13, 31.48], [-8.85, -1.43, 31.44], [-11.74, -3.93, 31.46], [-10.03, 1.36, 31.44], [-10.79, 0.1, 31.45], [-10.98, -2.66, 31.47], [-13.18, -3.6, 31.46], [-8.59, 1.02, 31.44], [-11.4, -4.73, 30.26], [-10.37, 2.18, 30.25], [-9.22, -0.67, 29.17], [-12.67, -1.71, 29.23], [-11.84, -3.87, 28.08], [-10.08, 1.44, 27.94], [-12.97, -1.04, 27.94], [-8.9, -1.42, 27.93], [-9.67, -2.68, 27.86], [-12.22, 0.25, 27.81], [-14.4, -0.67, 27.84], [-7.46, -1.79, 27.91], [-12.58, -1.98, 26.89], [-9.23, -0.51, 26.81]], "largest_force_eV_per_A": 0.101}, "notes_on_the_results": {"warnings": ["The interface has rearranged, moving an atom of N in CdCN₂ by 1.6 Å. The work includes that, and another search could end elsewhere."]}, "run_times": ["structure search with the learned potential PET-MAD and D3 (276 atoms): 948 s on 16 vCPUs (AMD EPYC).", "r²SCAN+rVV10 potentials and edges of a bulk crystal in our DFT code, 2 runs (4 to 12 atoms): 4 to 5 s each on 16 vCPUs (AMD EPYC).", "HSE06 band edges of a bulk crystal in our DFT code, 2 runs (4 to 12 atoms): 6 to 8 s each on 16 vCPUs (AMD EPYC).", "r²SCAN+rVV10 relaxation of a slab in our DFT code, 3 runs (132 to 276 atoms): 170 to 2,340 s each on 16 vCPUs (AMD EPYC).", "r²SCAN+rVV10 single point of a slab in our DFT code, 3 runs (132 to 276 atoms): 159 to 427 s each on 16 vCPUs (AMD EPYC, Intel Xeon)."]}